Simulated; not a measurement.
{"material": "P6₃/mmc Ti(10-11) on I-42d CdSiAs₂(110)", "family": "metals on semiconductors and insulators", "design": {"substrate": "CdSiAs2", "film": "Ti", "fit": 1}, "method": "One abrupt interface between two stoichiometric slabs in vacuum, at 0 K, with the film strained to the substrate. Indices are on the axes of each space group's standard setting. Each crystal was relaxed beforehand in r²SCAN+rVV10 in VASP. The learned potential PET-MAD ranked its faces and endings, and with D3 chose the arrangement, and but for magnetic metals and some other magnets set the film's thinning and inner displacements and each slab's far face, which DFT holds as they are. r²SCAN+rVV10 in our DFT code (PAW, 480 eV, dipole correction) relaxed up to 6 Å on each side of the interface, and the same atoms of each slab alone, for up to three pairs of endings. The values are those of the pair with the highest work of separation less the cost of its two cuts, which is the potential's less what the bare slabs gain in DFT. Band edges are those of the unstrained bulk crystals in HSE06, plus any spin–orbit shift from r²SCAN in VASP, lined up by the atoms' potentials in each slab's middle, and followed to the interface along any field there.", "check_against_measurements": {"summary": "The barriers were compared with published measurements on 249 pairs, whatever face was measured and with a pair's two barriers related by its measured gap, and were 0.45 eV off for electrons and 0.53 for holes (root mean square), with the largest misses on wide gaps. Their differences between two substrates under one metal beat predicting none, though for electrons only narrowly without the gaps of over 5 eV, but those between two metals on one substrate didn't: they were 0.44 eV off against 0.38, though 70% of those measured at 0.2 eV or more had the right sign. The works were compared with those of 62 pairs, mostly from liquid drops on ceramics or glass and then raised by 28% (the median by which the solid metals' calculated surface energies exceed their liquids' measured surface tensions), and were 0.76 J/m² too high on average, most of all on nitrides, SiC and diamond, and their differences were worse than predicting none (1.04 against 0.54 J/m²). The dipole is unchecked. Where two metals' barriers were calculated to differ by 0.65 eV or more, the measured difference was typically a third of that, so a ranking of metals is the calculation's, and may not hold in real contacts. The 25 electron barriers that were calculated at 0.6 eV or less, with 1.5 eV or more for holes, were 0.5 eV too low on average. About a fifth of the library was added after this comparison: most of its magnets, ordered alloys and semimetals, every crystal of over 24 atoms, and those with Pr, Nd or a noble gas. Eleven electron barriers with those metals, seven of them Cr's, were then 0.77 eV off, or 0.43 without Cr on BN, which was 2.2 eV too low. Three more were stopped unfinished.", "properties": {"electron barrier": {"bar": "missed, with an error in a change of substrate of 0.63 eV, against a bar of 0.40 and 1.31 for predicting no change", "least_change_taken_as_resolved": "0.65 eV"}, "hole barrier": {"bar": "missed, with an error in a change of substrate of 0.80 eV, against a bar of 0.40 and 1.71 for predicting no change", "least_change_taken_as_resolved": "0.8 eV"}}, "failed": {"a barrier's change between two metals on one substrate": "an error of 0.44 eV, against a bar of 0.40 and 0.38 for predicting no change", "work of separation": "an error in a change of 1.04 J/m², against a bar of 0.45 and 0.54 for predicting no change"}}, "known_limit": "Against measurements of liquid metals on crystals with a gap, this method's works of separation did worse than predicting no change. They are those of ideal, clean faces, and can be many times the measured ones, above all on diamond, SiC and nitrides. Our DFT code often warns that a k-mesh, which is shifted off Γ, lacks the crystal's symmetry. For 107 bulk crystals with that warning, the HSE06 gaps were within 0.1 eV of VASP's. Its effect on the slabs is untested.", "warnings": ["Nothing tests how far the two crystals would react in time, or whether this interface could be grown. Other faces, endings or oxygen contents can give very different values."], "caution": "Some of these results are doubtful; see the notes after them.", "substrate": {"formula": "CdSiAs2", "space_group": "I-42d", "lattice_lengths_A": [5.9, 5.9, 10.918], "face": "(110)", "cells_in_the_ending": 1, "outer_planes_before_relaxing": "CdSiAs, As at 0.3 Å, CdSiAs at 2.2 Å, As at 2.4 Å", "on_the_relaxed_bare_face": "each element's outermost atom lies at a depth of 0.0 Å for As, 0.9 Å for Cd and 1.0 Å for Si", "hse06_gap_eV": 1.45, "r2scan_rvv10_gap_without_spin_orbit_coupling_eV": 1.13, "spin_orbit_coupling_included": true, "bare_ionisation_energy_eV": 5.32, "bare_electron_affinity_eV": 3.86}, "film": {"formula": "Ti", "space_group": "P6_3/mmc", "lattice_lengths_A": [2.93, 2.93, 4.638], "face": "(10-11)", "cells_in_the_ending": 1, "outer_planes_before_relaxing": "Ti, Ti at 0.4 Å, Ti at 2.2 Å, Ti at 2.6 Å", "note": "The lattice lengths are the unstrained crystal's, and the bare levels the strained film's.", "bare_work_function_eV": 4.31}, "fit": "6 cells of Ti(10-11) on 2 of CdSiAs₂(110), with [01-1-1] along [1-11], in 91.1 Å² and 160 atoms; the film is strained by +2.0% and −3.9% in the plane and +1.2% along its normal", "values": {"electron_barrier_eV": 0.82, "hole_barrier_eV": 0.64, "work_of_separation_J_per_m2": 3.16, "shortest_distance_across_A": 2.43, "interface_dipole_eV": -0.37}, "standard_errors": {}, "definitions": {"electron_barrier_eV": "The substrate's conduction edge less the Fermi level.", "hole_barrier_eV": "The Fermi level less the substrate's valence edge.", "work_of_separation_J_per_m2": "The energy to part the interface into two relaxed slabs, with the film still strained.", "shortest_distance_across_A": "The shortest distance between an atom of the substrate and one of the film.", "interface_dipole_eV": "How far joining raises the film's levels against the substrate's, from where a common vacuum level puts them."}, "search": ["the learned potential PET-MAD, with D3's dispersion, relaxed 32 placings, and has a work of separation of 3.20 J/m² for this one", "CdSiAs₂ ends, before relaxing and in one cell of its face, in CdSiAs, As at 0.3 Å, CdSiAs at 2.2 Å, As at 2.4 Å", "Ti ends, before relaxing and in one cell of its face, in Ti, Ti at 0.4 Å, Ti at 2.2 Å, Ti at 2.6 Å"], "other_endings": [], "bonding": "shortest distance across 2.43 Å (Ti–As, the film's atom first); contacts within 1.17 times their covalent radii and 0.7 Å of both atoms' shortest: Ti–As 17.6 per nm² at 2.43–2.96 Å, Ti–Si 14.3 per nm² at 2.51–2.96 Å, Ti–Cd 7.7 per nm² at 2.82–3.16 Å", "structure": {"cell_A": [[6.871, 0.0, 0.0], [3.262, 13.259, 0.0], [0.0, 0.0, 48.0]], "symbols": "As Cd Si As As Cd Si As As Cd Si As As Cd Si As As Cd Si As As Cd Si As As Cd Si As As Cd Si As As Cd Si As As Cd Si As As Cd Si As As Cd Si As As Cd Si As As Cd Si As As Cd Si As As Cd Si As As Cd Si As As Cd Si As As Cd Si As As Cd Si As As Cd Si As As Cd Si As Ti Ti Ti Ti Ti Ti Ti Ti Ti Ti Ti Ti Ti Ti Ti Ti Ti Ti Ti Ti Ti Ti Ti Ti Ti Ti Ti Ti Ti Ti Ti Ti Ti Ti Ti Ti Ti Ti Ti Ti Ti Ti Ti Ti Ti Ti Ti Ti Ti Ti Ti Ti Ti Ti Ti Ti Ti Ti Ti Ti Ti Ti Ti Ti Ti Ti Ti Ti Ti Ti Ti Ti", "substrate_atoms": 88, "positions_from_the_learned_potential_A": [[2.68, 6.02, 6.67], [2.22, 3.59, 7.56], [6.37, 0.14, 7.62], [6.68, 2.44, 7.16], [6.08, 5.72, 9.05], [1.73, 6.61, 9.14], [5.93, 3.35, 9.21], [3.7, 2.6, 9.47], [7.12, 2.64, 11.16], [0.02, 0.02, 11.34], [2.5, 3.31, 11.35], [2.62, 5.67, 11.48], [3.52, 2.35, 13.25], [5.97, 3.31, 13.42], [3.44, -0.0, 13.42], [6.25, 5.93, 13.59], [2.82, 5.93, 15.33], [2.53, 3.31, 15.5], [0.0, -0.0, 15.5], [6.95, 2.35, 15.67], [6.05, 5.67, 17.42], [3.44, -0.0, 17.59], [5.97, 3.31, 17.59], [3.72, 2.62, 17.76], [7.16, 2.62, 19.51], [0.0, -0.0, 19.67], [2.53, 3.31, 19.67], [2.61, 5.67, 19.84], [3.52, 2.35, 21.59], [5.97, 3.31, 21.76], [3.44, -0.0, 21.76], [6.25, 5.93, 21.93], [2.83, 5.94, 23.68], [2.38, 3.37, 23.74], [0.01, 0.0, 23.82], [6.86, 2.35, 24.09], [6.18, 5.62, 25.65], [1.8, 6.67, 26.0], [5.74, 3.3, 25.94], [3.5, 2.65, 26.01], [6.34, 2.85, 28.17], [0.64, 0.0, 27.94], [3.05, 3.25, 28.24], [3.03, 5.74, 28.22], [7.74, 12.64, 6.67], [7.28, 10.22, 7.56], [4.56, 6.77, 7.62], [4.88, 9.07, 7.16], [4.27, 12.35, 9.05], [6.8, 13.24, 9.14], [4.13, 9.98, 9.21], [8.77, 9.23, 9.47], [5.32, 9.27, 11.16], [5.08, 6.65, 11.34], [7.57, 9.94, 11.35], [7.69, 12.3, 11.48], [8.58, 8.98, 13.25], [4.16, 9.94, 13.42], [1.63, 6.63, 13.42], [4.45, 12.56, 13.59], [7.88, 12.56, 15.33], [7.6, 9.94, 15.5], [5.07, 6.63, 15.5], [5.15, 8.98, 15.67], [4.24, 12.3, 17.42], [1.63, 6.63, 17.59], [4.16, 9.94, 17.59], [8.79, 9.25, 17.76], [5.35, 9.25, 19.51], [5.07, 6.63, 19.67], [7.6, 9.94, 19.67], [7.68, 12.3, 19.84], [8.58, 8.98, 21.59], [4.16, 9.94, 21.76], [1.63, 6.63, 21.76], [4.45, 12.56, 21.93], [7.92, 12.5, 23.68], [7.57, 9.89, 23.82], [5.08, 6.64, 23.83], [5.1, 8.98, 24.04], [4.38, 12.23, 25.63], [3.62, 0.01, 25.95], [3.94, 9.89, 25.89], [8.58, 9.32, 26.17], [4.91, 9.44, 28.0], [5.83, 6.79, 27.94], [8.71, 8.93, 29.46], [7.77, 12.98, 28.5], [5.36, 2.79, 41.33], [1.39, 3.26, 41.07], [1.78, 5.35, 39.28], [6.41, 3.59, 38.98], [1.64, 3.44, 36.96], [6.25, 1.68, 36.71], [6.65, 3.77, 34.75], [2.64, 4.23, 34.41], [6.46, 1.88, 32.39], [7.59, 4.45, 32.11], [2.94, 4.4, 30.45], [1.1, 2.41, 29.94], [0.24, 0.58, 41.33], [3.13, 1.05, 41.07], [3.53, 3.14, 39.28], [1.28, 1.38, 38.98], [3.38, 1.23, 36.96], [4.39, 12.73, 36.71], [1.53, 1.56, 34.75], [4.4, 2.02, 34.55], [4.63, 12.89, 32.6], [2.51, 2.2, 32.22], [4.48, 2.02, 30.08], [5.83, 13.04, 30.2], [5.24, 11.63, 41.33], [8.14, 12.09, 41.07], [5.28, 0.93, 39.28], [6.29, 12.43, 38.98], [8.39, 12.28, 36.96], [6.14, 10.52, 36.71], [6.54, 12.61, 34.75], [9.43, 13.1, 34.56], [6.25, 10.69, 32.44], [4.25, 0.09, 32.35], [9.66, 13.2, 30.43], [7.25, 10.5, 27.97], [6.99, 9.42, 41.33], [3.02, 9.88, 41.07], [3.41, 11.98, 39.28], [8.04, 10.22, 38.98], [3.27, 10.07, 36.96], [7.88, 8.31, 36.71], [8.28, 10.4, 34.75], [4.32, 10.84, 34.6], [8.24, 8.59, 32.07], [9.39, 11.27, 32.49], [3.89, 10.58, 30.14], [7.88, 11.08, 30.46], [1.87, 7.21, 41.33], [4.76, 7.67, 41.07], [5.16, 9.77, 39.28], [2.92, 8.01, 38.98], [5.01, 7.86, 36.96], [2.76, 6.1, 36.71], [3.16, 8.19, 34.75], [6.08, 8.62, 34.45], [2.94, 6.33, 32.44], [4.2, 8.92, 32.3], [6.24, 8.87, 30.19], [3.81, 7.42, 30.02], [3.61, 5.0, 41.33], [6.51, 5.47, 41.07], [6.91, 7.56, 39.28], [4.66, 5.8, 38.98], [6.76, 5.65, 36.96], [4.51, 3.89, 36.71], [4.9, 5.98, 34.75], [7.75, 6.45, 34.46], [4.76, 3.98, 32.48], [5.9, 6.71, 32.13], [7.97, 6.49, 30.12], [5.7, 4.68, 29.94]], "relaxed_positions_A": [[2.68, 6.02, 6.67], [2.22, 3.59, 7.56], [6.37, 0.14, 7.62], [6.68, 2.44, 7.16], [6.08, 5.72, 9.05], [1.73, 6.61, 9.14], [5.93, 3.35, 9.21], [3.7, 2.6, 9.47], [7.12, 2.64, 11.16], [0.02, 0.02, 11.34], [2.5, 3.31, 11.35], [2.62, 5.67, 11.48], [3.52, 2.35, 13.25], [5.97, 3.31, 13.42], [3.44, 0.0, 13.42], [6.25, 5.93, 13.59], [2.82, 5.93, 15.33], [2.53, 3.31, 15.5], [0.0, 0.0, 15.5], [6.95, 2.35, 15.67], [6.05, 5.67, 17.42], [3.44, 0.0, 17.59], [5.97, 3.31, 17.59], [3.72, 2.62, 17.76], [7.16, 2.62, 19.51], [0.0, 0.0, 19.67], [2.53, 3.31, 19.67], [2.61, 5.67, 19.84], [3.52, 2.35, 21.59], [5.97, 3.31, 21.76], [3.44, 0.0, 21.76], [6.25, 5.93, 21.93], [2.84, 5.9, 23.65], [2.33, 3.31, 23.76], [-0.01, -0.0, 23.84], [6.79, 2.35, 24.13], [6.15, 5.64, 25.63], [1.86, 6.59, 25.99], [5.62, 3.35, 25.96], [3.4, 2.61, 26.07], [6.25, 3.19, 28.22], [0.6, 0.35, 27.89], [2.85, 2.58, 28.37], [3.01, 5.85, 28.28], [7.74, 12.64, 6.67], [7.28, 10.22, 7.56], [4.56, 6.77, 7.62], [4.88, 9.07, 7.16], [4.27, 12.35, 9.05], [6.8, 13.24, 9.14], [4.13, 9.98, 9.21], [8.77, 9.23, 9.47], [5.32, 9.27, 11.16], [5.08, 6.65, 11.34], [7.57, 9.94, 11.35], [7.69, 12.3, 11.48], [8.58, 8.98, 13.25], [4.16, 9.94, 13.42], [1.63, 6.63, 13.42], [4.45, 12.56, 13.59], [7.88, 12.56, 15.33], [7.6, 9.94, 15.5], [5.07, 6.63, 15.5], [5.15, 8.98, 15.67], [4.24, 12.3, 17.42], [1.63, 6.63, 17.59], [4.16, 9.94, 17.59], [8.79, 9.25, 17.76], [5.35, 9.25, 19.51], [5.07, 6.63, 19.67], [7.6, 9.94, 19.67], [7.68, 12.3, 19.84], [8.58, 8.98, 21.59], [4.16, 9.94, 21.76], [1.63, 6.63, 21.76], [4.45, 12.56, 21.93], [7.92, 12.45, 23.62], [7.59, 9.83, 23.87], [5.07, 6.66, 23.82], [5.09, 9.0, 24.05], [4.31, 12.25, 25.71], [3.6, -0.01, 25.87], [3.95, 9.89, 25.94], [8.61, 9.26, 26.21], [5.08, 9.45, 28.0], [6.0, 6.87, 27.92], [8.93, 9.29, 30.15], [7.82, 12.97, 28.46], [5.31, 2.64, 41.36], [1.34, 3.11, 41.1], [1.74, 5.2, 39.3], [6.36, 3.44, 39.0], [1.59, 3.29, 36.99], [6.21, 1.53, 36.74], [6.6, 3.62, 34.77], [2.6, 4.08, 34.45], [6.52, 1.77, 32.42], [7.61, 4.42, 32.16], [2.95, 4.33, 30.3], [0.92, 2.48, 29.97], [0.19, 0.43, 41.36], [3.09, 0.9, 41.1], [3.48, 2.99, 39.3], [1.24, 1.23, 39.0], [3.34, 1.08, 36.99], [4.34, 12.58, 36.74], [1.48, 1.41, 34.77], [4.37, 1.87, 34.52], [4.62, 12.72, 32.42], [2.51, 2.18, 32.25], [4.67, 2.09, 30.15], [5.77, 13.46, 30.09], [5.2, 11.48, 41.36], [8.1, 11.94, 41.1], [5.23, 0.78, 39.3], [6.25, 12.28, 39.0], [8.35, 12.13, 36.99], [6.09, 10.37, 36.74], [6.49, 12.46, 34.77], [9.39, 12.95, 34.5], [6.17, 10.5, 32.64], [4.29, 0.06, 32.35], [9.56, 13.08, 30.4], [7.43, 10.48, 28.12], [6.94, 9.27, 41.36], [2.97, 9.74, 41.1], [3.37, 11.83, 39.3], [7.99, 10.07, 39.0], [3.22, 9.92, 36.99], [7.84, 8.16, 36.74], [8.24, 10.25, 34.77], [4.22, 10.75, 34.56], [8.07, 8.36, 32.47], [9.28, 11.05, 32.38], [4.32, 10.77, 30.12], [7.37, 11.29, 30.52], [1.82, 7.06, 41.36], [4.72, 7.53, 41.1], [5.11, 9.62, 39.3], [2.87, 7.86, 39.0], [4.97, 7.71, 36.99], [2.71, 5.95, 36.74], [3.11, 8.04, 34.77], [5.98, 8.47, 34.51], [3.02, 6.15, 32.46], [4.04, 8.83, 32.22], [6.34, 8.73, 30.32], [3.89, 7.51, 29.9], [3.57, 4.85, 41.36], [6.46, 5.32, 41.1], [6.86, 7.41, 39.3], [4.62, 5.65, 39.0], [6.71, 5.5, 36.99], [4.46, 3.74, 36.74], [4.86, 5.83, 34.77], [7.73, 6.28, 34.45], [4.77, 3.93, 32.47], [5.85, 6.63, 32.21], [8.1, 6.62, 30.26], [5.72, 4.93, 30.03]], "largest_force_eV_per_A": 0.05}, "notes_on_the_results": {"warnings": ["The joined cell has rearranged, moving an atom of Si in CdSiAs₂ by 2.6 Å and an atom of Ti in Ti by 2.8 Å, and another search could end elsewhere.", "The crystals have begun to react or mix, and the values include that. These atoms have lost at least half of their shortest bonds to their own crystal, and are bonded to the other: 1 As of CdSiAs₂ (from Cd to Ti), 2 Si of CdSiAs₂ (from As to Ti), 1 As of CdSiAs₂ (from Si to Ti) and 1 Ti of Ti (from Ti to As)."]}, "run_times": ["structure search with the learned potential PET-MAD and D3 (160 atoms): 465 s on 16 vCPUs (AMD EPYC).", "r²SCAN+rVV10 potentials and edges of a bulk crystal in our DFT code (8 atoms): 9 s on 16 vCPUs (Intel Xeon).", "HSE06 band edges of a bulk crystal in our DFT code (8 atoms): 12 s on 16 vCPUs (AMD EPYC).", "r²SCAN+rVV10 relaxation of a slab in our DFT code, 3 runs (72 to 160 atoms): 164 to 2,170 s each on 16 vCPUs (Intel Xeon).", "r²SCAN+rVV10 single point of a slab in our DFT code (160 atoms): 331 s on 60 vCPUs (Intel Xeon).", "r²SCAN+rVV10 single point of a slab in our DFT code, 2 runs (72 to 88 atoms): 175 to 367 s each on 16 vCPUs (AMD EPYC, Intel Xeon)."]}